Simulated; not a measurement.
{"formula": "Na2In2S3", "space_group": "C2/m", "property": "band gap", "method": {"name": "HSE06, without phonons or spin–orbit coupling, but for the values that name the coupling", "program": "dft", "known_error": "In our tests on 150 semiconductors to which it gave 1 to 4 eV, HSE06 missed the measured gap by 0.3 eV on average, and was up to about 1 eV too narrow in ionic ones."}, "notes": ["Coordinates of k are in the reciprocal axes of the conventional cell."], "values": {"band_gap_eV": 2.31, "gap_type": "direct", "valence_top_at": "zone-boundary point k = (0, 0, 0.5)", "conduction_bottom_at": "zone-boundary point k = (0, 0, 0.5)", "least_direct_gap_eV": 2.31, "band_gap_with_spin_orbit_eV": 2.31}, "structure": {"cell": {"a": 6.873, "b": 11.878, "c": 8.761, "beta": 104.66}, "sites": [["Na", "2a", 0, 0, 0], ["Na", "2d", 0, 0.5, 0.5], ["Na", "4g", 0, 0.3397, 0], ["In", "8j", 0.0545, 0.1683, 0.6618], ["S", "4i", 0.2625, 0, 0.7792], ["S", "8j", 0.2357, 0.1669, 0.212]], "relaxed_in": "r²SCAN", "starting_structure": "a guess, made by putting other elements into another crystal's structure, and relaxing or resizing it with learned potentials"}, "ground_state": {"method": "r²SCAN", "program": "dft", "energy_above_hull_meV_per_atom": 0, "band_gap_eV": 1.92, "magnetic_order": "none"}, "notes_on_the_results": {"notes": ["Spin–orbit coupling doesn't change the gap in r²SCAN on this structure, and so is taken not to change HSE06's."]}, "run_times": {"this_property": ["HSE06 single point with band energies (14 atoms, 30 k-points, bands at 5 k-points): 55 s on 16 vCPUs (Intel Xeon).", "r²SCAN+SOC single point with band energies (14 atoms, 30 k-points, with a search for the band edges over many further k-points): 15 s on 16 vCPUs (Intel Xeon).", "Together these used 19 vCPU-minutes.", "Of these, the runs added for a study of the band edges with spin–orbit coupling (methods run: r²SCAN+SOC) used 4.0 vCPU-minutes.", "A calculation may also rest on runs that weren't added for it."]}}